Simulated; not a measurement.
{"material": "Pnma LaRhO₃(001) on Pbca ZnAs(010)", "family": "junctions of semiconductors and insulators", "design": {"substrate": "ZnAs", "film": "LaRhO3", "fit": 1}, "method": "One abrupt interface between two stoichiometric slabs in vacuum, at 0 K, with the film strained to the substrate. Indices are on the axes of each space group's standard setting. Each crystal was relaxed beforehand in r²SCAN+rVV10 in VASP. The learned potential PET-MAD ranked its faces and endings, and with D3 chose the arrangement, and but for magnetic metals and some other magnets set the film's thinning and inner displacements and each slab's far face, which DFT holds as they are. r²SCAN+rVV10 in our DFT code (PAW, 480 eV, dipole correction) relaxed up to 6 Å on each side of the interface, and the same atoms of each slab alone, for up to three pairs of endings. The values are those of the pair with the highest work of separation less the cost of its two cuts, which is the potential's. Band edges are those of the unstrained bulk crystals in HSE06, plus any spin–orbit shift, lined up by the atoms' potentials in each slab's middle, and followed to the interface along any field there. The spin–orbit shifts of ZnAs and LaRhO₃ are from r²SCAN in VASP.", "check_against_measurements": {"summary": "The valence offsets were compared with published measurements on 103 pairs, whatever face was measured, and the conduction offsets on 40, many of them derived from measured gaps. They were 0.91 and 0.93 eV off (root mean square). Half of the valence offsets were within 0.38 eV, but 19 missed by over 1 eV, and the worst by 3.9 eV. Sorted afterwards, those with a face that is said to be made neutral by a partly filled plane, or with a warning of a field, did no better than predicting no change, and those with a gap of over 6 eV were about 1.2 eV off. The work and the dipole are unchecked. About a fifth of the library was added after this comparison: most of its magnets, ordered alloys and semimetals, every crystal of over 24 atoms, and those with Pr, Nd or a noble gas.", "properties": {"valence offset": {"bar": "missed, with a mean error in a change of 0.92 eV, against a bar of 0.35 and 1.76 for predicting no change", "least_change_taken_as_resolved": "0.95 eV"}, "conduction offset": {"bar": "missed, with a mean error in a change of 0.70 eV, against a bar of 0.35 and 1.42 for predicting no change", "least_change_taken_as_resolved": "0.95 eV"}}}, "warnings": ["Nothing tests how far the two crystals would react in time, or whether this interface could be grown. Other faces, endings or oxygen contents can give very different values."], "caution": "Some of these results are doubtful; see the notes after them.", "substrate": {"formula": "ZnAs", "space_group": "Pbca", "lattice_lengths_A": [5.661, 7.215, 7.531], "face": "(010)", "cells_in_the_ending": 1, "outer_planes_before_relaxing": "Zn₂, As₂ at 0.3 Å, As₂ at 1.4 Å, Zn₂ at 1.7 Å", "on_the_relaxed_bare_face": "each element's outermost atom lies at a depth of 0.0 Å for As and 0.7 Å for Zn", "hse06_gap_eV": 0.91, "r2scan_rvv10_gap_without_spin_orbit_coupling_eV": 0.78, "spin_orbit_coupling_included": true, "bare_ionisation_energy_eV": 4.87, "bare_electron_affinity_eV": 3.96}, "film": {"formula": "LaRhO3", "space_group": "Pnma", "lattice_lengths_A": [5.721, 7.881, 5.514], "face": "(001)", "cells_in_the_ending": 1, "outer_planes_before_relaxing": "O₂, O at 0.5 Å, La₂Rh₂ at 1.1 Å, O at 1.6 Å", "on_the_relaxed_bare_face": "each element's outermost atom lies at a depth of 0.0 Å for O, 0.8 Å for La and 1.1 Å for Rh", "note": "The lattice lengths are the unstrained crystal's, and the bare levels the strained film's.", "hse06_gap_eV": 2.15, "r2scan_rvv10_gap_without_spin_orbit_coupling_eV": 0.87, "spin_orbit_coupling_included": true, "bare_ionisation_energy_eV": 5.74, "bare_electron_affinity_eV": 3.59}, "fit": "1 cell of LaRhO₃(001) on 1 of ZnAs(010), with [100] along [100], in 42.6 Å² and 136 atoms; the film is strained by −1.1% and −4.5% in the plane and +3.2% along its normal", "values": {"valence_offset_eV": -0.67, "conduction_offset_eV": 0.57, "work_of_separation_J_per_m2": 1.57, "shortest_distance_across_A": 1.81, "interface_dipole_eV": 0.2, "alignment": "straddling (type I), with the lower conduction edge in ZnAs and the higher valence edge in ZnAs"}, "standard_errors": {}, "definitions": {"valence_offset_eV": "The film's valence edge less the substrate's.", "conduction_offset_eV": "The film's conduction edge less the substrate's.", "work_of_separation_J_per_m2": "The energy to part the interface into two relaxed slabs, with the film still strained.", "shortest_distance_across_A": "The shortest distance between an atom of the substrate and one of the film.", "interface_dipole_eV": "How far joining raises the film's levels against the substrate's, from where a common vacuum level puts them."}, "search": ["the learned potential PET-MAD, with D3's dispersion, relaxed 32 placings, and has a work of separation of 1.67 J/m² for this one", "ZnAs ends, before relaxing and in one cell of its face, in Zn₂, As₂ at 0.3 Å, As₂ at 1.4 Å, Zn₂ at 1.7 Å", "LaRhO₃ ends, before relaxing and in one cell of its face, in O₂, O at 0.5 Å, La₂Rh₂ at 1.1 Å, O at 1.6 Å"], "other_endings": [], "bonding": "shortest distance across 1.81 Å (O–As, the film's atom first); contacts within 1.17 times their covalent radii and 0.7 Å of both atoms' shortest: O–As 2.3 per nm² at 1.81 Å, O–Zn 4.7 per nm² at 1.88–1.90 Å, La–As 2.3 per nm² at 3.22 Å", "structure": {"cell_A": [[5.661, 0.0, 0.0], [0.0, 7.531, 0.0], [0.0, 0.0, 60.48]], "symbols": "Zn Zn As As As As Zn Zn Zn Zn As As As As Zn Zn Zn Zn As As As As Zn Zn Zn Zn As As As As Zn Zn Zn Zn As As As As Zn Zn Zn Zn As As As As Zn Zn Zn Zn As As As As Zn Zn O O O La Rh Rh La O O O O O O La Rh Rh La O O O O O O La Rh Rh La O O O O O O La Rh Rh La O O O O O O La Rh Rh La O O O O O O La Rh Rh La O O O O O O La Rh Rh La O O O O O O La Rh Rh La O O O", "substrate_atoms": 56, "positions_from_the_learned_potential_A": [[0.41, 6.59, 7.53], [3.24, 4.71, 7.53], [2.03, 0.74, 6.85], [4.86, 3.02, 6.85], [3.62, 6.97, 8.19], [0.79, 4.32, 8.19], [5.6, 1.32, 8.48], [2.77, 2.43, 8.48], [2.65, 6.54, 10.42], [5.48, 4.75, 10.41], [0.79, 0.77, 10.72], [3.62, 3.0, 10.72], [4.88, 6.77, 11.77], [2.05, 4.53, 11.77], [3.05, 1.0, 12.07], [0.22, 2.76, 12.07], [0.22, 6.53, 14.0], [3.05, 4.77, 14.0], [2.05, 0.76, 14.31], [4.88, 3.0, 14.31], [3.61, 6.77, 15.37], [0.78, 4.53, 15.37], [5.44, 1.0, 15.68], [2.61, 2.76, 15.68], [2.61, 6.53, 17.61], [5.44, 4.77, 17.61], [0.78, 0.76, 17.91], [3.61, 3.0, 17.91], [4.88, 6.77, 18.98], [2.05, 4.53, 18.98], [3.05, 1.0, 19.28], [0.22, 2.76, 19.28], [0.22, 6.53, 21.22], [3.05, 4.77, 21.22], [2.05, 0.76, 21.52], [4.88, 3.0, 21.52], [3.61, 6.77, 22.59], [0.78, 4.53, 22.59], [5.44, 1.0, 22.89], [2.61, 2.76, 22.89], [2.61, 6.53, 24.83], [5.44, 4.77, 24.83], [0.78, 0.76, 25.13], [3.61, 3.0, 25.13], [4.86, 6.77, 26.11], [2.04, 4.51, 26.22], [3.04, 0.99, 26.44], [0.18, 2.75, 26.53], [0.06, 6.47, 28.33], [3.16, 4.77, 28.39], [2.1, 0.64, 28.65], [4.86, 2.95, 28.84], [3.61, 6.71, 29.84], [0.87, 4.54, 29.64], [5.55, 0.84, 29.9], [2.55, 2.63, 29.99], [3.0, 0.75, 53.63], [3.0, 4.8, 53.63], [4.95, 2.77, 53.2], [1.79, 6.54, 52.73], [4.69, 4.59, 52.61], [4.69, 0.95, 52.6], [2.24, 2.77, 52.75], [4.96, 6.53, 52.22], [0.86, 1.22, 51.5], [0.85, 4.31, 51.5], [3.72, 1.23, 50.85], [3.7, 4.28, 50.87], [2.18, 6.53, 50.46], [5.22, 2.77, 49.87], [2.02, 4.65, 49.82], [2.02, 0.88, 49.82], [4.57, 6.53, 49.81], [1.89, 2.77, 49.18], [0.34, 0.51, 48.65], [0.33, 5.02, 48.65], [3.17, 0.52, 48.12], [3.17, 5.01, 48.11], [4.71, 2.77, 47.59], [1.69, 6.53, 47.03], [4.85, 4.65, 46.97], [4.85, 0.88, 46.97], [2.35, 2.77, 46.91], [4.99, 6.53, 46.35], [0.88, 1.25, 45.82], [0.87, 4.28, 45.81], [3.7, 1.25, 45.27], [3.7, 4.28, 45.27], [2.16, 6.53, 44.74], [5.18, 2.77, 44.18], [2.02, 4.65, 44.12], [2.02, 0.88, 44.12], [4.53, 6.53, 44.06], [1.88, 2.77, 43.5], [0.34, 0.52, 42.97], [0.34, 5.01, 42.97], [3.17, 0.52, 42.43], [3.17, 5.01, 42.42], [4.71, 2.77, 41.89], [1.69, 6.53, 41.34], [4.85, 4.65, 41.28], [4.85, 0.88, 41.28], [2.35, 2.77, 41.22], [4.99, 6.53, 40.66], [0.88, 1.25, 40.13], [0.87, 4.28, 40.12], [3.7, 1.25, 39.58], [3.7, 4.28, 39.58], [2.16, 6.53, 39.05], [5.18, 2.77, 38.49], [2.02, 4.65, 38.43], [2.02, 0.88, 38.43], [4.53, 6.53, 38.37], [1.88, 2.77, 37.81], [0.34, 0.52, 37.28], [0.34, 5.01, 37.28], [3.15, 0.52, 36.74], [3.15, 5.0, 36.75], [4.72, 2.76, 36.22], [1.77, 6.53, 35.57], [4.9, 4.62, 35.6], [4.91, 0.9, 35.6], [2.41, 2.77, 35.47], [5.05, 6.53, 35.02], [0.9, 1.24, 34.47], [0.85, 4.29, 34.46], [3.94, 1.2, 33.77], [3.89, 4.25, 33.82], [2.32, 6.5, 33.27], [5.44, 2.75, 32.81], [2.34, 4.64, 32.56], [2.29, 0.85, 32.61], [4.81, 6.51, 32.77], [2.48, 2.74, 31.87], [0.46, 0.68, 31.68], [0.6, 4.84, 31.4]], "relaxed_positions_A": [[0.41, 6.59, 7.53], [3.24, 4.71, 7.53], [2.03, 0.74, 6.85], [4.86, 3.02, 6.85], [3.62, 6.97, 8.19], [0.79, 4.32, 8.19], [5.6, 1.32, 8.48], [2.77, 2.43, 8.48], [2.65, 6.54, 10.42], [5.48, 4.75, 10.41], [0.79, 0.77, 10.72], [3.62, 3.0, 10.72], [4.88, 6.77, 11.77], [2.05, 4.53, 11.77], [3.05, 1.0, 12.07], [0.22, 2.76, 12.07], [0.22, 6.53, 14.0], [3.05, 4.77, 14.0], [2.05, 0.76, 14.31], [4.88, 3.0, 14.31], [3.61, 6.77, 15.37], [0.78, 4.53, 15.37], [5.44, 1.0, 15.68], [2.61, 2.76, 15.68], [2.61, 6.53, 17.61], [5.44, 4.77, 17.61], [0.78, 0.76, 17.91], [3.61, 3.0, 17.91], [4.88, 6.77, 18.98], [2.05, 4.53, 18.98], [3.05, 1.0, 19.28], [0.22, 2.76, 19.28], [0.22, 6.53, 21.22], [3.05, 4.77, 21.22], [2.05, 0.76, 21.52], [4.88, 3.0, 21.52], [3.61, 6.77, 22.59], [0.78, 4.53, 22.59], [5.44, 1.0, 22.89], [2.61, 2.76, 22.89], [2.61, 6.53, 24.83], [5.44, 4.77, 24.83], [0.78, 0.76, 25.13], [3.61, 3.0, 25.13], [4.86, 6.77, 26.12], [2.05, 4.52, 26.23], [3.04, 1.0, 26.45], [0.19, 2.76, 26.55], [-0.0, 6.51, 28.39], [3.18, 4.81, 28.45], [2.04, 0.67, 28.64], [4.85, 2.99, 28.84], [3.54, 6.79, 29.9], [0.87, 4.57, 29.64], [5.51, 0.89, 29.94], [2.5, 2.65, 29.98], [3.19, 0.7, 53.65], [3.19, 4.75, 53.65], [5.14, 2.72, 53.22], [1.98, 6.49, 52.75], [4.88, 4.54, 52.63], [4.87, 0.9, 52.62], [2.42, 2.73, 52.77], [5.15, 6.49, 52.24], [1.04, 1.18, 51.52], [1.04, 4.26, 51.52], [3.91, 1.18, 50.87], [3.89, 4.23, 50.88], [2.37, 6.48, 50.47], [5.41, 2.72, 49.88], [2.21, 4.6, 49.84], [2.21, 0.84, 49.84], [4.76, 6.48, 49.83], [2.08, 2.72, 49.2], [0.53, 0.46, 48.66], [0.52, 4.97, 48.67], [3.36, 0.47, 48.13], [3.36, 4.96, 48.13], [4.9, 2.72, 47.6], [1.88, 6.48, 47.04], [5.04, 4.6, 46.98], [5.04, 0.84, 46.98], [2.54, 2.72, 46.92], [5.18, 6.48, 46.37], [1.06, 1.2, 45.84], [1.05, 4.23, 45.83], [3.89, 1.2, 45.28], [3.89, 4.24, 45.29], [2.35, 6.48, 44.75], [5.37, 2.72, 44.2], [2.21, 4.6, 44.14], [2.21, 0.84, 44.14], [4.71, 6.48, 44.08], [2.07, 2.72, 43.52], [0.53, 0.47, 42.98], [0.53, 4.96, 42.99], [3.36, 0.47, 42.44], [3.36, 4.96, 42.44], [4.9, 2.72, 41.91], [1.88, 6.48, 41.35], [5.04, 4.6, 41.29], [5.04, 0.84, 41.29], [2.54, 2.72, 41.23], [5.18, 6.48, 40.67], [1.06, 1.2, 40.15], [1.05, 4.23, 40.14], [3.89, 1.2, 39.59], [3.89, 4.24, 39.6], [2.35, 6.48, 39.06], [5.37, 2.72, 38.51], [2.21, 4.6, 38.44], [2.21, 0.84, 38.44], [4.71, 6.48, 38.39], [2.07, 2.72, 37.83], [0.53, 0.47, 37.29], [0.53, 4.96, 37.3], [3.37, 0.48, 36.75], [3.35, 4.96, 36.77], [4.89, 2.71, 36.22], [1.94, 6.47, 35.63], [5.06, 4.58, 35.63], [5.08, 0.84, 35.6], [2.56, 2.74, 35.52], [5.23, 6.48, 35.04], [1.08, 1.2, 34.46], [1.01, 4.24, 34.47], [4.0, 1.17, 33.83], [3.97, 4.22, 33.86], [2.43, 6.46, 33.32], [5.51, 2.74, 32.88], [2.39, 4.59, 32.57], [2.3, 0.83, 32.67], [4.88, 6.47, 32.81], [2.48, 2.69, 31.88], [0.47, 0.68, 31.7], [0.61, 4.81, 31.41]], "largest_force_eV_per_A": 0.051}, "notes_on_the_results": {"warnings": ["Alone, the slab of LaRhO₃ has states deep in its gap, as a face that isn't fully reconstructed does. Its bare levels, the dipole and the work may therefore be far from a real surface's, and so may the line-up where the crystals hardly bond.", "The joined cell has next to no gap in r²SCAN, so the offsets depend on how the states there are filled.", "The comparison with measurements had no search of the whole zone, and took every spin–orbit shift from r²SCAN, so it doesn't test how the edges of ZnAs are found here."]}, "run_times": ["structure search with the learned potential PET-MAD and D3 (136 atoms): 277 s on 16 vCPUs (AMD EPYC).", "r²SCAN+rVV10 potentials and edges of a bulk crystal in our DFT code, 2 runs (16 to 20 atoms): 6 to 7 s each on 16 vCPUs (AMD EPYC).", "HSE06 band edges of a bulk crystal in our DFT code (16 atoms): 13 s on 16 vCPUs (AMD EPYC).", "HSE06 band edges of a bulk crystal in our DFT code (20 atoms): 7 s on 60 vCPUs (AMD EPYC).", "r²SCAN+rVV10 relaxation of a slab in our DFT code, 3 runs (56 to 136 atoms): 58 to 840 s each on 16 vCPUs (AMD EPYC, Intel Xeon).", "r²SCAN+rVV10 single point of a slab in our DFT code, 3 runs (56 to 136 atoms): 43 to 253 s each on 16 vCPUs (AMD EPYC).", "HSE06 band edges of ZnAs, at listed points and over the zone, in our DFT code (16 atoms): 15 s on 16 vCPUs (AMD EPYC).", "HSE06 band edges of LaRhO₃, at listed points and over the zone, in our DFT code (20 atoms): 22 s on 16 vCPUs (Intel Xeon)."]}